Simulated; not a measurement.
{"formula": "Cu3VSeS3", "space_group": "R3m", "property": "elastic stiffness", "method": {"name": "r²SCAN, from the stresses under strains of about 1% with the atoms relaxed, at 0 K", "program": "dft", "known_error": "In our tests of r²SCAN on semiconductors and insulators without moments, the bulk modulus was typically 6% from the measured one (167 crystals), and the shear modulus 4%, mostly too high (57)."}, "notes": ["The constants are the independent ones, in Voigt's notation, with x along a and y in the plane of a and b.", "The first three moduli are a polycrystal's, as Hill's means of Reuss's and Voigt's bounds, and they give the sound speeds and the Debye temperature. The hydrostatic bulk modulus is a single crystal's, in the limit of zero pressure. The minimum conductivity is Cahill's estimate of what vibrations alone would carry in the same solid fully disordered, at high temperature, and isn't the crystal's.", "An elastically stable crystal can still have unstable vibrations.", "The remaining notes are on the crystal's structure and ground state.", "r²SCAN puts Cu's and Ag's filled d levels too high, so such a compound's gap is typically 0.6 to 1.1 eV too narrow, and can close."], "values": {"bulk_modulus_GPa": 45.2, "shear_modulus_GPa": 27.0, "young_modulus_GPa": 67.6, "poisson_ratio": 0.25, "elastically_stable": true, "elastic_constants_GPa": {"C11": 77.8, "C12": 25.0, "C13": 31.5, "C33": 75.5, "C44": 33.0, "C14": 7.1}, "density_g_per_cm3": 4.33, "hydrostatic_bulk_modulus_GPa": 45.2, "bulk_modulus_bounds_GPa": [45.2, 45.2], "shear_modulus_bounds_GPa": [26.1, 28.0], "universal_anisotropy_index": 0.38, "bulk_over_shear_modulus": 1.67, "young_moduli_along_x_y_z_GPa": [60.3, 60.3, 56.2], "linear_compressibilities_along_x_y_z_per_TPa": [7.62, 7.62, 6.89], "longitudinal_sound_speed_km_per_s": 4.33, "transverse_sound_speed_km_per_s": 2.5, "mean_sound_speed_km_per_s": 2.77, "debye_temperature_K": 304, "minimum_lattice_thermal_conductivity_W_per_m_K": 0.71}, "structure": {"cell": {"a": 7.747, "c": 9.223}, "sites": [["Cu", "9b", 0.1639, 0.8361, 0], ["V", "3a", 0, 0, 0.169], ["Se", "3a", 0, 0, 0.4227], ["S", "9b", 0.1788, 0.8212, 0.7544]], "relaxed_in": "r²SCAN", "starting_structure": "a guess, made by putting other elements into another crystal's structure, and relaxing or resizing it with learned potentials"}, "ground_state": {"method": "r²SCAN", "program": "dft", "energy_above_hull_meV_per_atom": 0, "magnetic_order": "none"}, "run_times": {"this_property": ["r²SCAN relaxation in a fixed cell for the elastic constants, 4 runs (8 atoms, 128 k-points, 5 steps): 19 to 22 s each on 16 vCPUs (AMD EPYC), summing to 82 s.", "r²SCAN relaxation in a fixed cell for the elastic constants (8 atoms, 128 k-points, 2 steps): 26 s on 4 vCPUs (AMD EPYC).", "Together these used 24 vCPU-minutes."]}}